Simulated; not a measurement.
{"formula": "Li8Sb2Po", "space_group": "Immm", "property": "band gap", "method": {"name": "HSE06, without phonons or spin–orbit coupling, but for the values that name the coupling", "program": "dft", "known_error": "We have no test against measurement on compounds of Po or At, and in our tests on 56 of Tl, Pb or Bi, HSE06 without spin–orbit coupling missed the measured gap by 0.5 eV on average, and was usually too wide."}, "notes": ["The change that spin–orbit coupling makes to the gap is from HSE06 made self-consistent with it.", "In our tests on 16 gaps under 4 eV, HSE06 with the coupling was 0.2 eV narrower than measured on average, and it can be 1 eV narrower in an ionic crystal.", "Coordinates of k are in the reciprocal axes of the conventional cell.", "The remaining notes are on the crystal's structure and ground state.", "Nearly all the compounds of Po from which the hull is built are copies of like elements' compounds, so a missing competing phase is likelier than usual."], "values": {"band_gap_eV": 1.42, "gap_type": "direct", "valence_top_at": "zone-boundary point k = (0, 0, 1)", "conduction_bottom_at": "zone-boundary point k = (0, 0, 1)", "least_direct_gap_eV": 1.42, "band_gap_with_spin_orbit_eV": 1.12, "gap_type_with_spin_orbit": "indirect", "least_direct_gap_with_spin_orbit_eV": 1.41}, "structure": {"cell": {"a": 4.657, "b": 6.612, "c": 14.085}, "sites": [["Li", "4g", 0, 0.2867, 0], ["Li", "4i", 0, 0, 0.1801], ["Li", "8l", 0, 0.2318, 0.3393], ["Sb", "4j", 0.5, 0, 0.3232], ["Po", "2b", 0, 0.5, 0.5]], "relaxed_in": "r²SCAN", "starting_structure": "a guess, made by putting other elements into another crystal's structure, with its cell estimated from like compounds, by learned potentials and a fit to DFT's volumes"}, "ground_state": {"method": "r²SCAN", "program": "dft", "energy_above_hull_meV_per_atom": 19, "band_gap_eV": 1.32, "band_gap_with_spin_orbit_eV": 1.07, "magnetic_order": "none"}, "notes_on_the_results": {"notes": ["The valence bands are as high at a point near k = (0, 0, 0.67), to within 0.01 eV."]}, "run_times": {"this_property": ["HSE06 single point with band energies, 2 runs (11 atoms, bands at 1 k-point): 11 s (16 k-points) and 26 s (72 k-points) on 16 vCPUs (Intel Xeon).", "HSE06+SOC single point with band energies (11 atoms, 16 k-points, bands at 1 k-point): 1.7 min on 16 vCPUs (Intel Xeon).", "Together these used 37 vCPU-minutes."]}}